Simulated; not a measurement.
{"capacitor": "A film of polar (Pca2₁) HfO₂ (001), 8 cation planes thick, at the polar bulk's lattice, between Co-ended CoSi₂(001) electrodes, polarised upwards, with one O moved from the film's outermost layer into the electrode at the bottom face", "model": "It's a periodic stack at 0 K, which starts as one domain with abrupt, coherent interfaces, though the search may move their outermost anions. One slab of the electrode joins the film's top to the next image's bottom, which shorts the capacitor. The cell's area is 52.3 Å², each plane has 4 of the film's cations, and the electrodes are strained onto it. Unless a change is named, the film starts stoichiometric, with each face ending in half of a plane of O, one for each outermost cation. Polarisation is counted from the cubic fluorite's, with every O kept between its two planes of cations.", "method": "Plane-wave PAW DFT in VASP 6.6.1 at 520 eV, with 4 irreducible k-points, Gaussian smearing of 0.15 eV and no spin. For each face the learned potential PET-MAD proposed structures, from a basin-hopping search of the registry and the outermost atoms' places, at one orientation of the electrode. Where it found several low ones, they were ranked by three DFT steps each, in a film of 6 cation planes whose middle was held as in the bulk. The whole stack's atoms and its third cell vector were then relaxed in r²SCAN+rVV10, with PET-MAD proposing the steps. Every other method is a single point on that structure. In that relaxed stack PET-MAD tried 12 anions to take and 24 places for the atom. After three DFT steps its best starts had 0.00 eV and 0.04 eV over the one that was relaxed in r²SCAN+rVV10, as a neutral cell. The defect repeats every 52 Å² (1.9×10¹⁴ cm⁻²), with its nearest image 7.2 Å away. A defect can trade electrons with the electrodes, and a charged one is then a sheet of charge, which can cost more than a dilute one would. No atom enters or leaves the cell. Where atoms took each other's sites, the defect is given where it ended. The emptied site is carried with the cation planes beside it. The bands' shifts are those of the electrostatic potential at the cations. A barrier is the distance from the Fermi level to the film's band edge, extrapolated to its outermost cations along the straight line of the electrostatic potential at its middle's atoms, whose slope is the field. In a polar (001) fluorite that line is fitted with a tail from each face, which falls to 31% a plane, so its field is the one that the middle would have without the faces' distortions. r²SCAN+rVV10's edges are those of a crystal that repeats the film's middle, on a Γ-centred mesh and without spin–orbit coupling. A layer's offset is null where it lacks a fifth or more of the bulk's anions. The outermost layer has the O on both sides of the outermost cations.", "known_errors": "Against measurements of which electrode takes more oxygen from Hf₀.₅Zr₀.₅O₂, three of four pairs are in the right order, which just misses our mark. TiN rightly comes before RuO₂, Mo and Pt, but W wrongly comes after Pt, by 0.3 eV (9%). Faces of nearly the same energy can have very different barriers, and the search can miss a lower one. Between HfO₂, Hf₀.₅Zr₀.₅O₂ and ZrO₂ on one electrode, beyond the usual shift between those films, 30% of the barriers differed by over 0.25 eV (14% of their mean), and the worst by 2.5 eV, which can reverse the change on switching. So such a difference may come from the face that was found, and not from the film or electrode.", "numerical_checks": "The relaxation took 7 DFT points, and left a largest force of 0.027 eV/Å. A single point with spin ended with moments of up to 0.51 µB, on Co, and an energy 0.006 eV a cell lower.", "doubts": ["The electrode is strained by up to 5.6%."], "the_film's_bulk": {"lattice": "stress-free", "atoms_in_its_cell": 12, "that_cell's_r²SCAN+rVV10_edges_A": [5.221, 5.012, 5.035], "angles_deg": [90.0, 90.0, 90.0], "gaps_eV": {"r²SCAN+rVV10": 4.95, "PBEsol": 4.36, "LDA": 4.28, "RPBE": 4.54, "TASK": 5.82, "HSE06": 6.12}, "the_polar_phase's_r²SCAN+rVV10_polarisation_across_the_film_uC_per_cm2": 54.8, "its_PBEsol_optical_permittivity": 5.0}, "the_electrodes": {"crystal": "fluorite-type CoSi₂", "face": "Co-ended CoSi₂(001)", "r²SCAN+rVV10_bulk_a_b_c_A": [5.307, 5.307, 5.307], "principal_strains_to_fit_the_film_percent": [-1.6, -5.6], "atomic_planes": 7, "atoms_in_its_first_plane": {"Co": 4}}, "energy_to_make_it_eV": {"r²SCAN+rVV10": 2.94, "PBEsol": 2.68, "LDA": 2.54, "RPBE": 3.1, "the_methods_agree_in_sign": "yes", "PBEsol_on_a_finer_k-mesh": 2.69, "r²SCAN+rVV10_with_spin": 2.94}, "without_the_defect": {"outcome": "It stays polar, with 123% of the bulk's polarisation across its middle.", "r²SCAN+rVV10_barriers_at_the_bottom_and_top_eV": {"for_electrons": [1.81, 3.42], "for_holes": [3.23, 1.62]}, "r²SCAN+rVV10_upward_field_MV_per_cm": 9.3}, "r²SCAN+rVV10_surroundings": {"the_emptied_site": {"height_above_the_bottom_cation_plane_A": -1.27, "its_nearest_atoms_before_A": "Co 2.03; Co 2.03; Hf 2.08; Hf 2.15; O 2.52; O 2.61; O 2.61; Si 2.71", "and_after_A": "Co 1.57; Hf 2.08; Hf 2.20; Co 2.29; Si 2.37; O 2.41; O 2.51; O 2.61"}, "the_moved_or_added_atom": {"height_above_the_bottom_cation_plane_A": -3.26, "its_nearest_atoms_A": "Si 1.68; Si 1.70; Co 1.82; O 2.51; Si 2.56; Si 2.60; O 2.64; Co 2.75", "Bader_charge_e": -1.54, "depth_past_the_electrode's_first_plane_of_metal_A": 1.13}, "electrons_that_the_electrode's_own_atoms_gain_at_the_bottom_and_top_by_Bader": [-0.95, 0.25], "cation_planes_from_the_bottom": {"height_A": [0.0, 2.57, 5.08, 7.58, 10.08, 12.58, 15.03, 17.37], "cations'_offset_above_their_layer's_anions_A": [null, 0.4, 0.37, 0.37, 0.37, 0.38, 0.4, null], "that_offset_in_the_bulk_A": [0.29, 0.29, 0.29, 0.29, 0.29, 0.29, 0.29, 0.29], "states_at_the_Fermi_level_per_eV_and_cation": [0.072, 0.0049, 0.00051, 3.4e-05, 5e-05, 0.00076, 0.0096, 0.16], "cations'_mean_Bader_charge_e": [2.51, 2.65, 2.66, 2.66, 2.66, 2.66, 2.66, 2.4], "that_offset_without_the_defect_A": [null, 0.34, 0.35, 0.35, 0.35, 0.36, 0.39, null], "the_defect's_shift_of_the_bands_against_the_Fermi_level_eV": [-0.12, -0.28, -0.28, -0.19, -0.13, -0.07, -0.02, 0.0]}}, "r²SCAN+rVV10_structure": {"formula": "O64Hf32Co16Si24", "cell_A": [[5.221, 5.012, 0.0], [-5.221, 5.012, 0.0], [-0.27, 0.23, 29.74]], "only_these_atoms_are_printed": "those within 4.5 Å of the defect", "the_emptied_site_x_y_z_A": [-1.61, 3.88, -1.27], "atoms_x_y_z_A": "Si 3.93 6.15 -6.50; Si -1.28 8.61 -6.48; Si 1.31 3.60 -6.47; Si 1.34 6.13 -6.44; Co -2.61 7.12 -5.12; Co 2.68 7.35 -4.99; Co -5.20 5.01 -4.97; Co -0.04 5.01 -4.95; Si 1.18 3.48 -3.99; Si -1.25 8.53 -3.99; Si -3.84 3.71 -3.82; Si -1.34 3.70 -3.62; Si 1.28 6.34 -3.41; Si -1.21 1.27 -3.38; Si -3.88 6.18 -3.36; Si -1.27 6.16 -3.35; O 2.56 4.13 -3.26; Co -0.08 7.78 -2.31; Co 0.07 2.68 -2.24; Co -2.57 4.78 -2.14; Co 2.66 5.26 -1.85; O -4.11 3.98 -1.22; O -1.44 8.62 -1.14; O 1.00 3.95 -1.13; O 3.18 6.03 -0.08; Hf -2.91 2.82 -0.05; Hf -0.27 5.08 -0.01; Hf 4.99 4.98 0.00; Hf 2.33 2.85 0.06; O 0.59 6.79 0.63; O -2.02 6.09 0.66; O 0.57 1.73 0.67; O -1.35 3.64 1.11; O -3.96 4.10 1.29; O 1.26 4.17 1.33; Hf -2.55 5.08 2.51; Hf 0.05 2.69 2.51"}, "notes_on_the_results": {"doubts": ["At one face or both, the electrode's atoms moved by a median of up to 0.4 Å against the film, so the energy includes its sliding or rearranging."]}, "run_times": ["r²SCAN+rVV10 relaxation of the film's bulk crystal in VASP (12 atoms): 678 s on 32 vCPUs (AMD EPYC).", "r²SCAN+rVV10, PBEsol, LDA, RPBE, TASK band edges of the film's bulk crystal in VASP (12 atoms): 100 s on 32 vCPUs (AMD EPYC).", "HSE06 band edges of the film's bulk crystal in VASP (12 atoms): 1,671 s on 32 vCPUs (AMD EPYC).", "r²SCAN+rVV10 Berry phases and PBEsol optical permittivity of the film's bulk crystal in VASP (12 atoms): 1,045 s on 32 vCPUs (AMD EPYC).", "r²SCAN+rVV10 relaxation of an electrode's bulk crystal in VASP (12 atoms): 708 s on 16 vCPUs (AMD EPYC).", "search for an interface's structure with the learned potential PET-MAD, 2 runs (88 atoms): 402 to 797 s each on 32 vCPUs (AMD EPYC, Intel Xeon).", "first relaxation of a capacitor with the learned potential PET-MAD, 6 runs (112 to 136 atoms): 14 to 27 s each on 8 vCPUs (AMD EPYC).", "r²SCAN+rVV10 relaxation of a capacitor in VASP, with steps from PET-MAD, 9 runs (112 to 136 atoms): 2,721 to 6,162 s each on 32 vCPUs (AMD EPYC, Intel Xeon).", "search for a defect's site with the learned potential PET-MAD (136 atoms): 212 s on 32 vCPUs (Intel Xeon).", "r²SCAN+rVV10 single point of a capacitor in VASP, with Bader charges by critic2, 2 runs (136 atoms): 1,353 to 1,842 s each on 32 vCPUs (Intel Xeon).", "PBEsol, LDA, RPBE single points of a capacitor in VASP, 2 runs (136 atoms): 1,116 to 2,035 s each on 32 vCPUs (Intel Xeon).", "PBEsol single point of a capacitor in VASP, 2 runs (136 atoms): 1,096 to 1,185 s each on 32 vCPUs (Intel Xeon).", "r²SCAN+rVV10 single point of a capacitor with spin in VASP, 2 runs (136 atoms): 2,791 to 3,079 s each on 32 vCPUs (AMD EPYC, Intel Xeon).", "single points of a capacitor in VASP, with no result: 1,924 s on 32 vCPUs (AMD EPYC).", "r²SCAN+rVV10 band edges and Berry phase of a crystal that repeats the film's middle in VASP (12 atoms): 81 s on 32 vCPUs (Intel Xeon)."]}